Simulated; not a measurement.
{"series": "Paramagnetic pairs with a vacancy of N in wurtzite GaN, at the charge 0", "what_changes": "its partner (a small v is a vacancy)", "about": "These values are gathered from the members' own records, and the series may have further members that aren't given here. A pair of members is compared in the methods that have both. The methods disagree on it if two put it in opposite orders, each by more than any stated margin, and it's otherwise too close to tell if one is within that margin. Signs are counted likewise. A percentage is null where the mean size is within the margin. Agreement between methods doesn't show that they're right.", "quantities": [{"quantity": "the principal hyperfine coupling of ⁶⁹Ga, for the shell and along the axis where it's largest in HSE06, in MHz", "methods_and_checks": ["These are calculated by DFT in VASP, in HSE06, a dielectric-dependent PBE0, r²SCAN and PBEsol, all at HSE06's static structure, with no spin–orbit coupling. Even in the hybrids, a small isotropic part can be off by tens of per cent or more for that reason, as each record's tests on radicals show. Each cell has one k-point. For the same spin density a coupling goes as 1/S. Against measured couplings, HSE06's median error in size was 7% for nuclei other than transition-metal guests' own, which passed our check, and 39% for those, which missed it: d³ and d⁵ ions were too small, and the d⁷ and d⁸ ions of Co, Ni and Cu too large."], "members": [{"member": "As_N, S = 1/2", "HSE06": 1120.0, "DD-PBE0": 1111.0, "r²SCAN": 1134.0, "PBEsol": 1071.0}, {"member": "Fe_Ga, S = 2", "HSE06": 12.9, "DD-PBE0": 14.4, "r²SCAN": 24.5, "PBEsol": 22.3}, {"member": "In_Ga, S = 1/2", "HSE06": 1360.0, "DD-PBE0": 1331.0, "r²SCAN": 1379.0, "PBEsol": 1169.0}, {"member": "Li_Ga, S = 1/2", "note": "never the lowest charge", "HSE06": 272.0, "DD-PBE0": 272.0, "r²SCAN": 291.0, "PBEsol": 291.0}, {"member": "Mn_Ga, S = 5/2", "HSE06": 11.4, "DD-PBE0": 12.1, "r²SCAN": 12.8, "PBEsol": 14.6}, {"member": "P_N, S = 1/2", "HSE06": 1056.0, "DD-PBE0": 1048.0, "r²SCAN": 1073.0, "PBEsol": 1014.0}, {"member": "Sc_Ga, S = 1/2", "HSE06": 1459.0, "DD-PBE0": 1438.0, "r²SCAN": 1537.0, "PBEsol": 1384.0}], "agreement": {"margin": 1.0, "all methods": {"on_each_member's_sign": {"agree": 7, "disagree": 0}, "on_each_pair's_order": {"agree": 21, "disagree": 0}}, "DD-PBE0 against HSE06": {"on_each_member's_sign": {"agree": 7, "disagree": 0}, "on_each_pair's_order": {"agree": 21, "disagree": 0}, "mean_difference": -9.26, "mean_absolute_difference_as_percent_of_the_mean_size": 1.3, "mean_absolute_difference_in_changes_between_members_as_percent_of_their_mean_size": 1.8}, "r²SCAN against HSE06": {"on_each_member's_sign": {"agree": 7, "disagree": 0}, "on_each_pair's_order": {"agree": 21, "disagree": 0}, "mean_difference": 22.9, "mean_absolute_difference_as_percent_of_the_mean_size": 3.0, "mean_absolute_difference_in_changes_between_members_as_percent_of_their_mean_size": 3.2}, "PBEsol against HSE06": {"on_each_member's_sign": {"agree": 7, "disagree": 0}, "on_each_pair's_order": {"agree": 21, "disagree": 0}, "mean_difference": -46.5, "mean_absolute_difference_as_percent_of_the_mean_size": 7.3, "mean_absolute_difference_in_changes_between_members_as_percent_of_their_mean_size": 10.8}}}, {"quantity": "the principal hyperfine coupling of ¹⁴N, for the shell and along the axis where it's largest in HSE06, in MHz", "methods_and_checks": ["These are calculated by DFT in VASP, in HSE06, a dielectric-dependent PBE0, r²SCAN and PBEsol, all at HSE06's static structure, with no spin–orbit coupling. Even in the hybrids, a small isotropic part can be off by tens of per cent or more for that reason, as each record's tests on radicals show. Each cell has one k-point. For the same spin density a coupling goes as 1/S. Against measured couplings, HSE06's median error in size was 7% for nuclei other than transition-metal guests' own, which passed our check, and 39% for those, which missed it: d³ and d⁵ ions were too small, and the d⁷ and d⁸ ions of Co, Ni and Cu too large."], "members": [{"member": "As_N, S = 1/2", "HSE06": 37.5, "DD-PBE0": 36.8, "r²SCAN": 39.6, "PBEsol": 34.1}, {"member": "Fe_Ga, S = 2", "HSE06": 3.94, "DD-PBE0": 4.15, "r²SCAN": 5.65, "PBEsol": 4.59}, {"member": "In_Ga, S = 1/2", "HSE06": 44.6, "DD-PBE0": 44.2, "r²SCAN": 46.6, "PBEsol": 41.3}, {"member": "Li_Ga, S = 1/2", "note": "never the lowest charge. In PBEsol this coupling differs between the one k-point and a mesh by 25% of the larger.", "HSE06": 11.5, "DD-PBE0": 11.4, "r²SCAN": 12.9, "PBEsol": 10.9}, {"member": "Mn_Ga, S = 5/2", "HSE06": 2.3, "DD-PBE0": 2.44, "r²SCAN": 2.93, "PBEsol": 3.05}, {"member": "P_N, S = 1/2", "HSE06": 37.1, "DD-PBE0": 36.5, "r²SCAN": 39.1, "PBEsol": 33.8}, {"member": "Sc_Ga, S = 1/2", "HSE06": 36.1, "DD-PBE0": 35.9, "r²SCAN": 38.5, "PBEsol": 35.5}], "agreement": {"margin": 1.0, "all methods": {"on_each_member's_sign": {"agree": 7, "disagree": 0}, "on_each_pair's_order": {"agree": 18, "disagree": 1, "too_close_to_tell": 2}}, "DD-PBE0 against HSE06": {"on_each_member's_sign": {"agree": 7, "disagree": 0}, "on_each_pair's_order": {"agree": 18, "disagree": 0, "too_close_to_tell": 3}, "mean_difference": -0.236, "mean_absolute_difference_as_percent_of_the_mean_size": 1.4, "mean_absolute_difference_in_changes_between_members_as_percent_of_their_mean_size": 2.1}, "r²SCAN against HSE06": {"on_each_member's_sign": {"agree": 7, "disagree": 0}, "on_each_pair's_order": {"agree": 19, "disagree": 0, "too_close_to_tell": 2}, "mean_difference": 1.75, "mean_absolute_difference_as_percent_of_the_mean_size": 7.1, "mean_absolute_difference_in_changes_between_members_as_percent_of_their_mean_size": 3.2}, "PBEsol against HSE06": {"on_each_member's_sign": {"agree": 7, "disagree": 0}, "on_each_pair's_order": {"agree": 18, "disagree": 1, "too_close_to_tell": 2}, "mean_difference": -1.4, "mean_absolute_difference_as_percent_of_the_mean_size": 7.3, "mean_absolute_difference_in_changes_between_members_as_percent_of_their_mean_size": 10.5}}}]}